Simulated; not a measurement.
{"formula": "La5Au3Al17", "space_group": "I4mm", "property": "orbital make-up of the electronic states", "method": {"name": "r²SCAN, with Löwdin's projections of the states", "program": "our DFT code", "known_error": "In our tests on 61 crystals, our DFT code and VASP agreed within 0.05 eV on a centre and 1 point on a share nine times in ten, but another choice of orbitals often changes a share by 10 to 60% of itself, and typically moves a centre by 0.1 eV, or by 0.3 for an early metal's d and 0.7 for a metal's p."}, "notes": ["Our DFT code projects the states on free atoms' orbitals, made orthogonal by Löwdin's method, and our own script averages over energy, so counts and shares are approximate.", "A shell's centre is the mean energy of the middle 80% of its filled states, over all its element's atoms, and its marks are the means around their 10% and 90% points. Its count includes its share of the bonds, so a formally empty shell has one too.", "Energies are from the Fermi level, and states are counted down to −12 eV, or −17 for La 5d and Al 3p. A shell may have gaps between its marks, so its centre is a mean and needn't be a level. Weight in a distant band can pull a mark far out, and the centre too.", "Densities of states are of both spins, and are converged to about 5%, except beside narrow peaks and in dips. Those at the Fermi level are averaged over about 0.1 eV, so beside a steep edge they take in its tail.", "The rest of the states lies in shells that aren't named, such as most elements' outer s, or in no orbital, as between the atoms. Most metals' empty p shells aren't projected on, so their neighbours' counts and shares take in part of that weight.", "The d shell of La is wide enough to take in part of the neighbours' states, so its weight in the filled states and at the Fermi level can be too high.", "The f shell of La is empty in the free atom, so its count is mixed in from other states, and its weight in the filled states and at the Fermi level depends much on the projection.", "These states are calculated without spin–orbit coupling, which would split Au 5d."], "values": {"filled_shells": {"La 5d": {"electrons_per_atom": 2.3, "centre_eV": -2.43, "lower_mark_eV": -6.5, "upper_mark_eV": -0.5}, "La 4f": {"electrons_per_atom": 0.2, "centre_eV": -1.62, "lower_mark_eV": -4.9, "upper_mark_eV": -0.2}, "Au 5d": {"electrons_per_atom": 9.5, "centre_eV": -5.87, "lower_mark_eV": -6.7, "upper_mark_eV": -4.6}, "Al 3p": {"electrons_per_atom": 2.2, "centre_eV": -3.35, "lower_mark_eV": -7.3, "upper_mark_eV": -0.9}}, "states_at_the_fermi_level_per_eV_per_atom": 0.27, "mean_states_per_eV_per_atom_in_ranges_from_the_fermi_level": {"−1.5 to 0 eV": 0.37, "−0.3 to 0 eV": 0.23, "0 to 0.3 eV": 0.39, "0 to 1.5 eV": 0.53}, "shares_at_the_fermi_level_percent": {"Al 3p": 43, "La 5d": 29, "La 4f": 7, "Au 5d": 2, "the rest": 19}, "states_at_the_fermi_level_per_eV_per_atom_of_its_element": {"La 5d": 0.39, "La 4f": 0.1, "Au 5d": 0.042, "Al 3p": 0.17}}, "structure": {"cell": {"a": 4.389, "c": 54.507}, "sites": [["La", "2a", 0, 0, 0], ["La", "2a", 0, 0, 0.1965], ["La", "2a", 0, 0, 0.3978], ["La", "2a", 0, 0, 0.5984], ["La", "2a", 0, 0, 0.7957], ["Au", "2a", 0, 0, 0.1246], ["Au", "2a", 0, 0, 0.3236], ["Au", "2a", 0, 0, 0.7242], ["Al", "2a", 0, 0, 0.0788], ["Al", "2a", 0, 0, 0.2776], ["Al", "2a", 0, 0, 0.4767], ["Al", "2a", 0, 0, 0.5236], ["Al", "2a", 0, 0, 0.6783], ["Al", "2a", 0, 0, 0.8759], ["Al", "2a", 0, 0, 0.9226], ["Al", "4b", 0, 0.5, 0.0504], ["Al", "4b", 0, 0.5, 0.1489], ["Al", "4b", 0, 0.5, 0.2482], ["Al", "4b", 0, 0.5, 0.3476], ["Al", "4b", 0, 0.5, 0.4496]], "relaxed_in": "r²SCAN", "starting_structure": "a guess, made by putting other elements into another crystal's structure, and relaxing or resizing it with learned potentials"}, "ground_state": {"method": "r²SCAN", "program": "our DFT code", "energy_above_hull_meV_per_atom": 1, "magnetic_order": "none"}, "notes_on_the_results": {"notes": ["Within 1.5 eV of the Fermi level the density of states, per eV and atom and averaged over about 0.1 eV, is highest (0.79) at the upper end of that range. Within 1.5 eV of the Fermi level it is lowest (0.22) at −0.15 eV."]}, "run_times": {"this_property": ["Our DFT code, r²SCAN single point with density of states (25 atoms, 8×8×8 k-mesh, 15×15×15 k-mesh for the density of states): 5.0 min on 16 vCPUs (AMD EPYC)."]}}